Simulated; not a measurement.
{"material": "F-43m CuI(110) on F-43m CdSe(110)", "family": "junctions of semiconductors and insulators", "design": {"substrate": "CdSe F-43m", "film": "CuI", "fit": 1}, "method": "One abrupt interface between two stoichiometric slabs in vacuum, at 0 K, with the film strained to the substrate. Indices are on the axes of each space group's standard setting. Each crystal was relaxed beforehand in r²SCAN+rVV10 in VASP. The learned potential PET-MAD ranked its faces and endings, and with D3 chose the arrangement, and but for magnetic metals and some other magnets set the film's thinning and inner displacements and each slab's far face, which DFT holds as they are. r²SCAN+rVV10 in our DFT code (PAW, 480 eV, dipole correction) relaxed up to 6 Å on each side of the interface, and the same atoms of each slab alone, for up to three pairs of endings. The values are those of the pair with the highest work of separation less the cost of its two cuts, which is the potential's less what the bare slabs gain in DFT. Band edges are those of the unstrained bulk crystals in HSE06, plus any spin–orbit shift from r²SCAN in VASP, lined up by the atoms' potentials in each slab's middle, and followed to the interface along any field there.", "check_against_measurements": {"summary": "The valence offsets were compared with published measurements on 103 pairs, whatever face was measured, and the conduction offsets on 40, many of them derived from measured gaps. They were 0.91 and 0.93 eV off (root mean square). Half of the valence offsets were within 0.38 eV, but 19 missed by over 1 eV, and the worst by 3.9 eV. Sorted afterwards, those with a face that is said to be made neutral by a partly filled plane, or with a warning of a field, did no better than predicting no change, and those with a gap of over 6 eV were about 1.2 eV off. The work and the dipole are unchecked. About a fifth of the library was added after this comparison: most of its magnets, ordered alloys and semimetals, every crystal of over 24 atoms, and those with Pr, Nd or a noble gas.", "properties": {"valence offset": {"bar": "missed, with a mean error in a change of 0.92 eV, against a bar of 0.35 and 1.76 for predicting no change", "least_change_taken_as_resolved": "0.95 eV"}, "conduction offset": {"bar": "missed, with a mean error in a change of 0.70 eV, against a bar of 0.35 and 1.42 for predicting no change", "least_change_taken_as_resolved": "0.95 eV"}}}, "known_limit": "Our DFT code often warns that a k-mesh, which is shifted off Γ, lacks the crystal's symmetry. For 107 bulk crystals with that warning, the HSE06 gaps were within 0.1 eV of VASP's. Its effect on the slabs is untested.", "warnings": ["Nothing tests how far the two crystals would react in time, or whether this interface could be grown. Other faces, endings or oxygen contents can give very different values."], "caution": "Some of these results are doubtful; see the notes after them.", "substrate": {"formula": "CdSe", "space_group": "F-43m", "lattice_lengths_A": [6.111, 6.111, 6.111], "face": "(110)", "cells_in_the_ending": 1, "outer_planes_before_relaxing": "CdSe, CdSe at 2.2 Å", "on_the_relaxed_bare_face": "each element's outermost atom lies at a depth of 0.0 Å for Se and 0.7 Å for Cd", "hse06_gap_eV": 1.39, "r2scan_rvv10_gap_without_spin_orbit_coupling_eV": 1.01, "spin_orbit_coupling_included": true, "bare_ionisation_energy_eV": 6.18, "bare_electron_affinity_eV": 4.79}, "film": {"formula": "CuI", "space_group": "F-43m", "lattice_lengths_A": [5.985, 5.985, 5.985], "face": "(110)", "cells_in_the_ending": 1, "outer_planes_before_relaxing": "CuI, CuI at 2.1 Å", "on_the_relaxed_bare_face": "each element's outermost atom lies at a depth of 0.0 Å for I and 1.2 Å for Cu", "note": "The lattice lengths are the unstrained crystal's, and the bare levels the strained film's.", "hse06_gap_eV": 2.56, "r2scan_rvv10_gap_without_spin_orbit_coupling_eV": 1.67, "spin_orbit_coupling_included": true, "bare_ionisation_energy_eV": 5.45, "bare_electron_affinity_eV": 2.9}, "fit": "1 cell of CuI(110) on 1 of CdSe(110), with [1-10] along [1-10], in 26.4 Å² and 40 atoms; the film is strained by +2.1% and +2.1% in the plane and −1.8% along its normal", "values": {"valence_offset_eV": 0.7, "conduction_offset_eV": 1.86, "work_of_separation_J_per_m2": 0.72, "shortest_distance_across_A": 2.36, "interface_dipole_eV": -0.03, "alignment": "staggered (type II), with the lower conduction edge in CdSe and the higher valence edge in CuI"}, "standard_errors": {"valence_offset_eV": 0.2, "conduction_offset_eV": 0.2, "interface_dipole_eV": 0.2}, "definitions": {"valence_offset_eV": "The film's valence edge less the substrate's.", "conduction_offset_eV": "The film's conduction edge less the substrate's.", "work_of_separation_J_per_m2": "The energy to part the interface into two relaxed slabs, with the film still strained.", "shortest_distance_across_A": "The shortest distance between an atom of the substrate and one of the film.", "interface_dipole_eV": "How far joining raises the film's levels against the substrate's, from where a common vacuum level puts them.", "standard_errors": "Rough allowances for tied endings, a field in a slab, charge in r²SCAN's bands or a semimetal's gap on the k-mesh. They aren't statistical, and leave out the method's own error."}, "search": ["the learned potential PET-MAD, with D3's dispersion, relaxed 32 placings, and has a work of separation of 0.72 J/m² for this one", "CdSe ends, before relaxing and in one cell of its face, in CdSe, CdSe at 2.2 Å", "CuI ends, before relaxing and in one cell of its face, in CuI, CuI at 2.1 Å"], "other_endings": [], "bonding": "shortest distance across 2.36 Å (Cu–Se, the film's atom first); contacts within 1.17 times their covalent radii and 0.7 Å of both atoms' shortest: Cu–Se 3.8 per nm² at 2.36 Å, I–Cd 3.8 per nm² at 2.94 Å", "structure": {"cell_A": [[4.321, 0.0, 0.0], [0.0, 6.111, 0.0], [0.0, 0.0, 53.76]], "symbols": "Cd Se Cd Se Cd Se Cd Se Cd Se Cd Se Cd Se Cd Se Cd Se Cd Se Cd Se Cu I Cu I Cu I Cu I Cu I Cu I Cu I Cu I Cu I", "substrate_atoms": 22, "positions_from_the_learned_potential_A": [[0.0, 0.48, 7.35], [2.17, 1.69, 6.62], [2.17, 3.07, 8.84], [0.0, 4.6, 9.01], [0.01, 0.04, 11.17], [2.16, 1.57, 11.08], [2.16, 3.06, 13.28], [0.0, 4.58, 13.28], [0.0, 0.0, 15.44], [2.16, 1.53, 15.44], [2.16, 3.06, 17.6], [0.0, 4.58, 17.6], [0.0, 0.0, 19.76], [2.16, 1.53, 19.76], [2.16, 3.06, 21.92], [0.0, 4.58, 21.92], [4.32, 0.02, 24.05], [2.15, 1.54, 24.09], [2.15, 3.06, 26.26], [4.31, 4.58, 26.21], [4.3, 0.17, 28.19], [2.14, 1.61, 28.47], [2.08, 3.63, 45.97], [4.24, 4.36, 47.14], [4.28, 5.83, 45.06], [2.11, 1.26, 44.99], [2.1, 2.99, 43.09], [4.26, 4.44, 42.87], [4.26, 6.09, 40.86], [2.1, 1.46, 40.86], [2.1, 3.04, 38.79], [4.26, 4.52, 38.79], [4.26, 6.09, 36.71], [2.1, 1.46, 36.71], [2.11, 3.04, 34.63], [4.27, 4.51, 34.64], [4.28, 6.11, 32.56], [2.12, 1.46, 32.56], [2.13, 2.95, 30.4], [4.29, 4.47, 30.55]], "relaxed_positions_A": [[0.0, 0.48, 7.35], [2.17, 1.69, 6.62], [2.17, 3.07, 8.84], [0.0, 4.6, 9.01], [0.01, 0.04, 11.17], [2.16, 1.57, 11.08], [2.16, 3.06, 13.28], [0.0, 4.58, 13.28], [0.0, 0.0, 15.44], [2.16, 1.53, 15.44], [2.16, 3.06, 17.6], [0.0, 4.58, 17.6], [0.0, 0.0, 19.76], [2.16, 1.53, 19.76], [2.16, 3.06, 21.92], [0.0, 4.58, 21.92], [4.31, 0.02, 24.05], [2.15, 1.54, 24.09], [2.15, 3.06, 26.26], [4.31, 4.59, 26.2], [4.3, 0.16, 28.21], [2.14, 1.61, 28.46], [2.09, 3.63, 45.98], [4.25, 4.36, 47.14], [4.29, 5.83, 45.07], [2.12, 1.26, 44.99], [2.11, 2.99, 43.09], [4.27, 4.43, 42.87], [4.27, 6.09, 40.87], [2.11, 1.46, 40.87], [2.11, 3.04, 38.79], [4.27, 4.52, 38.79], [4.27, 6.09, 36.71], [2.11, 1.46, 36.71], [2.11, 3.04, 34.63], [4.27, 4.51, 34.64], [4.28, 6.11, 32.57], [2.12, 1.46, 32.55], [2.13, 2.96, 30.4], [4.29, 4.47, 30.54]], "largest_force_eV_per_A": 0.015}, "notes_on_the_results": {"warnings": ["In r²SCAN's narrower gaps the two crystals' bands overlap, so charge that passes between them may make the offsets too small.", "Alone, the slab of CuI has rearranged, moving an atom of Cu by 1.4 Å. Its bare levels are that slab's, and the work is measured against it."]}, "run_times": ["structure search with the learned potential PET-MAD and D3 (40 atoms): 115 s on 16 vCPUs (AMD EPYC).", "r²SCAN+rVV10 potentials and edges of a bulk crystal in our DFT code, 2 runs (2 atoms): 6 to 13 s each on 16 vCPUs (Intel Xeon).", "HSE06 band edges of a bulk crystal in our DFT code, 2 runs (2 atoms): 7 to 11 s each on 16 vCPUs (AMD EPYC, Intel Xeon).", "r²SCAN+rVV10 relaxation of a slab in our DFT code, 3 runs (18 to 40 atoms): 28 to 86 s each on 16 vCPUs (AMD EPYC).", "r²SCAN+rVV10 single point of a slab in our DFT code, 3 runs (18 to 40 atoms): 14 to 42 s each on 16 vCPUs (AMD EPYC)."]}